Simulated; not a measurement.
{"material": "Cm ScAl₃N₄(010) [wurtzite (11-20)] on P-3m1 MgBr₂(0001)", "family": "junctions of semiconductors and insulators", "design": {"substrate": "MgBr2", "film": "ScAl3N4", "fit": 1}, "method": "One abrupt interface between two stoichiometric slabs in vacuum, at 0 K, with the film strained to the substrate. Indices are on the axes of each space group's standard setting. Each crystal was relaxed beforehand in r²SCAN+rVV10 in VASP. The learned potential PET-MAD ranked its faces and endings, and with D3 chose the arrangement, and but for magnetic metals and some other magnets set the film's thinning and inner displacements and each slab's far face, which DFT holds as they are. r²SCAN+rVV10 in our DFT code (PAW, 480 eV, dipole correction) relaxed up to 6 Å on each side of the interface, and the same atoms of each slab alone, for up to three pairs of endings. The values are those of the pair with the highest work of separation less the cost of its two cuts, which is the potential's less what the bare slabs gain in DFT. Band edges are those of the unstrained bulk crystals in HSE06, plus any spin–orbit shift from r²SCAN in VASP, lined up by the atoms' potentials in each slab's middle, and followed to the interface along any field there.", "check_against_measurements": {"summary": "The valence offsets were compared with published measurements on 103 pairs, whatever face was measured, and the conduction offsets on 40, many of them derived from measured gaps. They were 0.91 and 0.93 eV off (root mean square). Half of the valence offsets were within 0.38 eV, but 19 missed by over 1 eV, and the worst by 3.9 eV. Sorted afterwards, those with a face that is said to be made neutral by a partly filled plane, or with a warning of a field, did no better than predicting no change, and those with a gap of over 6 eV were about 1.2 eV off. The work and the dipole are unchecked. About a fifth of the library was added after this comparison: most of its magnets, ordered alloys and semimetals, every crystal of over 24 atoms, and those with Pr, Nd or a noble gas.", "properties": {"valence offset": {"bar": "missed, with a mean error in a change of 0.92 eV, against a bar of 0.35 and 1.76 for predicting no change", "least_change_taken_as_resolved": "0.95 eV"}, "conduction offset": {"bar": "missed, with a mean error in a change of 0.70 eV, against a bar of 0.35 and 1.42 for predicting no change", "least_change_taken_as_resolved": "0.95 eV"}}}, "known_limit": "Our DFT code often warns that a k-mesh, which is shifted off Γ, lacks the crystal's symmetry. For 107 bulk crystals with that warning, the HSE06 gaps were within 0.1 eV of VASP's. Its effect on the slabs is untested.", "warnings": ["ScAl₃N₄ is a small ordered cell, which stands for a crystal whose mixed atoms are usually disordered. Its gap and band edges may differ from a random one's by a few tenths of an eV.", "Nothing tests how far the two crystals would react in time, or whether this interface could be grown. Other faces, endings or oxygen contents can give very different values."], "substrate": {"formula": "MgBr2", "space_group": "P-3m1", "lattice_lengths_A": [3.824, 3.824, 6.25], "face": "(0001)", "cells_in_the_ending": 1, "outer_planes_before_relaxing": "Br, Mg at 1.5 Å, Br at 3.0 Å", "on_the_relaxed_bare_face": "each element's outermost atom lies at a depth of 0.0 Å for Br and 1.5 Å for Mg", "hse06_gap_eV": 5.46, "r2scan_rvv10_gap_without_spin_orbit_coupling_eV": 5.14, "spin_orbit_coupling_included": true, "bare_ionisation_energy_eV": 7.86, "bare_electron_affinity_eV": 2.4}, "film": {"formula": "ScAl3N4", "space_group": "Cm", "lattice_lengths_A": [11.554, 3.202, 5.592], "face": "(010)", "cells_in_the_ending": 1, "outer_planes_before_relaxing": "ScAl₃N₄, ScAl₃N₄ at 1.6 Å", "on_the_relaxed_bare_face": "each element's outermost atom lies at a depth of 0.0 Å for Sc, 0.1 Å for N and 0.5 Å for Al", "note": "The lattice lengths are the unstrained crystal's, and the bare levels the strained film's.", "hse06_gap_eV": 5.04, "r2scan_rvv10_gap_without_spin_orbit_coupling_eV": 4.23, "spin_orbit_coupling_included": false, "bare_ionisation_energy_eV": 6.06, "bare_electron_affinity_eV": 1.02}, "fit": "2 cells of ScAl₃N₄(010) on 9 of MgBr₂(0001), with [001] along [11-20], in 114.0 Å² and 273 atoms; the film is strained by +2.6% and −1.8% in the plane and −0.1% along its normal", "values": {"valence_offset_eV": 2.04, "conduction_offset_eV": 1.62, "work_of_separation_J_per_m2": 0.27, "shortest_distance_across_A": 2.97, "interface_dipole_eV": 0.25, "alignment": "staggered (type II), with the lower conduction edge in MgBr₂ and the higher valence edge in ScAl₃N₄"}, "standard_errors": {}, "definitions": {"valence_offset_eV": "The film's valence edge less the substrate's.", "conduction_offset_eV": "The film's conduction edge less the substrate's.", "work_of_separation_J_per_m2": "The energy to part the interface into two relaxed slabs, with the film still strained.", "shortest_distance_across_A": "The shortest distance between an atom of the substrate and one of the film.", "interface_dipole_eV": "How far joining raises the film's levels against the substrate's, from where a common vacuum level puts them."}, "search": ["the learned potential PET-MAD, with D3's dispersion, relaxed 32 placings, and has a work of separation of 0.33 J/m² for this one", "MgBr₂ ends, before relaxing and in one cell of its face, in Br, Mg at 1.5 Å, Br at 3.0 Å", "ScAl₃N₄ ends, before relaxing and in one cell of its face, in ScAl₃N₄, ScAl₃N₄ at 1.6 Å", "ScAl₃N₄'s indices are on its ordered cell's axes, and its (010) is the (11-20) face of its parent wurtzite"], "other_endings": [], "bonding": "shortest distance across 2.97 Å (Sc–Br, the film's atom first); contacts within 1.17 times their covalent radii and 0.7 Å of both atoms' shortest: Sc–Br 1.8 per nm² at 2.97–3.09 Å", "structure": {"cell_A": [[11.471, 0.0, 0.0], [-5.735, 9.934, 0.0], [0.0, 0.0, 50.4]], "symbols": "Br Mg Br Br Mg Br Br Mg Br Br Mg Br Br Mg Br Br Mg Br Br Mg Br Br Mg Br Br Mg Br Br Mg Br Br Mg Br Br Mg Br Br Mg Br Br Mg Br Br Mg Br Br Mg Br Br Mg Br Br Mg Br Br Mg Br Br Mg Br Br Mg Br Br Mg Br Br Mg Br Br Mg Br Br Mg Br Br Mg Br Br Mg Br Sc Al Al Al N N N N Sc Al Al Al N N N N Sc Al Al Al N N N N Sc Al Al Al N N N N Sc Al Al Al N N N N Sc Al Al Al N N N N Sc Al Al Al N N N N Sc Al Al Al N N N N Sc Al Al Al N N N N Sc Al Al Al N N N N Sc Al Al Al N N N N Sc Al Al Al N N N N Sc Al Al Al N N N N Sc Al Al Al N N N N Sc Al Al Al N N N N Sc Al Al Al N N N N Sc Al Al Al N N N N Sc Al Al Al N N N N Sc Al Al Al N N N N Sc Al Al Al N N N N Sc Al Al Al N N N N Sc Al Al Al N N N N Sc Al Al Al N N N N Sc Al Al Al N N N N", "substrate_atoms": 81, "positions_from_the_learned_potential_A": [[1.91, 1.1, 7.03], [0.0, 0.0, 8.53], [0.0, 2.21, 10.03], [1.91, 1.1, 13.29], [0.0, 0.0, 14.79], [-0.0, 2.21, 16.28], [1.91, 1.1, 19.49], [-0.01, 0.06, 21.0], [0.01, 2.19, 22.52], [0.0, 4.42, 7.03], [-1.91, 3.31, 8.53], [-1.91, 5.52, 10.03], [-0.0, 4.42, 13.29], [-1.91, 3.31, 14.79], [-1.91, 5.52, 16.28], [0.0, 4.38, 19.47], [-1.91, 3.32, 20.97], [-1.89, 5.51, 22.48], [-1.91, 7.73, 7.03], [-3.82, 6.63, 8.53], [-3.82, 8.83, 10.03], [-1.91, 7.73, 13.29], [-3.82, 6.62, 14.79], [-3.82, 8.83, 16.28], [-1.92, 7.72, 19.46], [-3.8, 6.59, 20.96], [-3.75, 8.84, 22.47], [5.74, 1.1, 7.03], [3.82, 0.0, 8.53], [3.83, 2.21, 10.03], [5.74, 1.1, 13.29], [3.82, -0.0, 14.79], [3.82, 2.21, 16.28], [5.75, 1.14, 19.44], [3.87, 0.03, 20.9], [3.85, 2.22, 22.47], [3.83, 4.42, 7.03], [1.91, 3.31, 8.53], [1.91, 5.52, 10.03], [3.82, 4.42, 13.29], [1.91, 3.31, 14.79], [1.91, 5.52, 16.28], [3.84, 4.42, 19.47], [1.92, 3.31, 20.97], [1.91, 5.52, 22.43], [1.91, 7.73, 7.03], [0.0, 6.63, 8.53], [0.0, 8.83, 10.03], [1.91, 7.73, 13.29], [-0.0, 6.62, 14.79], [-0.0, 8.83, 16.28], [1.93, 7.74, 19.47], [-0.0, 6.6, 20.91], [-0.01, 8.83, 22.42], [9.56, 1.1, 7.03], [7.65, 0.0, 8.53], [7.65, 2.21, 10.03], [9.56, 1.1, 13.29], [7.65, -0.0, 14.79], [7.65, 2.21, 16.28], [9.57, 1.09, 19.5], [7.62, 0.02, 20.92], [7.64, 2.22, 22.44], [7.65, 4.42, 7.03], [5.74, 3.31, 8.53], [5.74, 5.52, 10.03], [7.65, 4.42, 13.29], [5.74, 3.31, 14.79], [5.74, 5.52, 16.28], [7.65, 4.42, 19.47], [5.74, 3.34, 20.96], [5.73, 5.57, 22.47], [5.74, 7.73, 7.03], [3.82, 6.63, 8.53], [3.83, 8.83, 10.03], [5.74, 7.73, 13.29], [3.82, 6.62, 14.79], [3.82, 8.83, 16.28], [5.74, 7.79, 19.56], [3.81, 6.61, 20.96], [3.77, 8.84, 22.57], [-0.38, 3.55, 43.37], [-2.18, 5.76, 42.79], [-0.67, 8.28, 42.92], [9.39, 0.91, 42.9], [9.15, 3.99, 43.06], [-0.52, 6.47, 43.01], [3.51, 9.09, 43.29], [-0.43, 1.6, 43.02], [-3.34, 8.51, 41.71], [0.5, 0.96, 41.57], [2.43, 3.4, 41.6], [0.56, 5.92, 41.56], [6.11, 8.97, 41.57], [2.42, 1.44, 41.56], [0.67, 4.05, 41.68], [2.41, 6.43, 41.51], [-0.44, 3.5, 40.03], [-2.39, 5.86, 39.92], [-0.49, 8.38, 39.96], [9.15, 0.95, 39.94], [8.99, 3.95, 39.96], [-0.48, 6.4, 39.96], [3.49, 9.01, 40.03], [-0.44, 1.42, 39.95], [-3.33, 8.45, 38.38], [0.47, 0.88, 38.38], [2.37, 3.4, 38.38], [0.53, 5.92, 38.38], [6.12, 8.91, 38.38], [2.38, 1.44, 38.38], [0.63, 4.05, 38.38], [2.41, 6.37, 38.38], [-0.46, 3.48, 36.78], [-2.4, 5.85, 36.78], [-0.5, 8.37, 36.78], [9.13, 0.95, 36.78], [8.98, 3.95, 36.78], [-0.49, 6.41, 36.78], [3.5, 9.01, 36.78], [-0.46, 1.4, 36.78], [-3.33, 8.45, 35.19], [0.47, 0.88, 35.18], [2.37, 3.4, 35.19], [0.53, 5.92, 35.18], [6.12, 8.91, 35.19], [2.38, 1.44, 35.18], [0.63, 4.05, 35.19], [2.41, 6.37, 35.18], [-0.46, 3.48, 33.59], [-2.4, 5.85, 33.59], [-0.5, 8.37, 33.59], [9.13, 0.95, 33.59], [8.98, 3.95, 33.59], [-0.49, 6.41, 33.59], [3.5, 9.01, 33.59], [-0.46, 1.4, 33.59], [-3.33, 8.45, 31.99], [0.47, 0.88, 31.99], [2.37, 3.4, 31.99], [0.53, 5.92, 31.99], [6.12, 8.91, 31.99], [2.38, 1.44, 31.99], [0.63, 4.05, 31.99], [2.41, 6.37, 31.99], [-0.46, 3.51, 30.36], [-2.39, 5.86, 30.41], [-0.5, 8.36, 30.4], [9.13, 0.94, 30.41], [8.99, 3.96, 30.4], [-0.48, 6.39, 30.4], [3.49, 9.0, 30.36], [-0.46, 1.43, 30.43], [-3.31, 8.48, 28.7], [0.48, 0.9, 28.87], [2.39, 3.41, 28.82], [0.56, 5.93, 28.84], [6.13, 8.93, 28.84], [2.4, 1.44, 28.83], [0.64, 4.05, 28.74], [2.44, 6.4, 28.84], [-0.46, 3.56, 27.06], [-2.35, 5.93, 27.21], [-0.43, 8.38, 27.19], [9.18, 0.96, 27.22], [9.0, 4.02, 27.22], [-0.44, 6.42, 27.23], [3.57, 9.04, 27.08], [-0.45, 1.48, 27.28], [-3.25, 8.5, 25.36], [0.71, 0.8, 26.02], [2.21, 3.34, 25.87], [0.81, 5.91, 25.89], [-5.15, 8.97, 25.76], [2.35, 1.54, 25.78], [0.66, 4.16, 25.48], [2.47, 6.57, 25.78], [5.36, 3.55, 43.37], [3.56, 5.76, 42.79], [5.06, 8.28, 42.92], [3.66, 0.91, 42.9], [3.41, 3.99, 43.06], [5.22, 6.47, 43.01], [-2.22, 9.09, 43.29], [5.3, 1.6, 43.02], [2.4, 8.51, 41.71], [6.24, 0.96, 41.57], [8.17, 3.4, 41.6], [6.3, 5.92, 41.56], [0.37, 8.97, 41.57], [8.15, 1.44, 41.56], [6.41, 4.05, 41.68], [-3.33, 6.43, 41.51], [5.3, 3.5, 40.03], [3.35, 5.86, 39.92], [5.24, 8.38, 39.96], [3.41, 0.95, 39.94], [3.26, 3.95, 39.96], [5.26, 6.4, 39.96], [-2.25, 9.01, 40.03], [5.29, 1.42, 39.95], [2.4, 8.45, 38.38], [6.2, 0.88, 38.38], [8.11, 3.4, 38.38], [6.26, 5.92, 38.38], [0.38, 8.91, 38.38], [8.11, 1.44, 38.38], [6.36, 4.05, 38.38], [-3.32, 6.37, 38.38], [5.27, 3.48, 36.78], [3.33, 5.85, 36.78], [5.24, 8.37, 36.78], [3.4, 0.95, 36.78], [3.25, 3.95, 36.78], [5.25, 6.41, 36.78], [-2.24, 9.01, 36.78], [5.28, 1.4, 36.78], [2.4, 8.45, 35.19], [6.2, 0.88, 35.18], [8.11, 3.4, 35.19], [6.26, 5.92, 35.18], [0.38, 8.91, 35.19], [8.11, 1.44, 35.18], [6.36, 4.05, 35.19], [-3.32, 6.37, 35.18], [5.27, 3.48, 33.59], [3.33, 5.85, 33.59], [5.24, 8.37, 33.59], [3.4, 0.95, 33.59], [3.25, 3.95, 33.59], [5.25, 6.41, 33.59], [-2.24, 9.01, 33.59], [5.28, 1.4, 33.59], [2.4, 8.45, 31.99], [6.2, 0.88, 31.99], [8.11, 3.4, 31.99], [6.26, 5.92, 31.99], [0.38, 8.91, 31.99], [8.11, 1.44, 31.99], [6.36, 4.05, 31.99], [-3.32, 6.37, 31.99], [5.28, 3.51, 30.36], [3.34, 5.86, 30.41], [5.24, 8.36, 30.4], [3.4, 0.94, 30.41], [3.25, 3.96, 30.4], [5.26, 6.39, 30.4], [-2.25, 9.0, 30.36], [5.27, 1.43, 30.43], [2.42, 8.48, 28.69], [6.21, 0.9, 28.88], [8.13, 3.41, 28.82], [6.3, 5.93, 28.84], [0.39, 8.93, 28.84], [8.13, 1.44, 28.83], [6.37, 4.05, 28.74], [-3.3, 6.41, 28.84], [5.28, 3.54, 27.07], [3.39, 5.93, 27.22], [5.31, 8.38, 27.19], [3.44, 0.96, 27.2], [3.26, 4.02, 27.22], [5.29, 6.42, 27.23], [-2.17, 9.03, 27.06], [5.29, 1.46, 27.28], [2.54, 8.5, 25.37], [6.47, 0.79, 26.03], [7.95, 3.33, 25.87], [6.53, 5.89, 25.89], [0.63, 8.95, 25.78], [8.1, 1.53, 25.8], [6.4, 4.13, 25.49], [-3.3, 6.57, 25.77]], "relaxed_positions_A": [[1.91, 1.1, 7.03], [0.0, 0.0, 8.53], [0.0, 2.21, 10.03], [1.91, 1.1, 13.29], [0.0, 0.0, 14.79], [0.0, 2.21, 16.28], [1.91, 1.12, 19.51], [-0.01, 0.06, 21.03], [-0.0, 2.2, 22.54], [0.0, 4.42, 7.03], [-1.91, 3.31, 8.53], [-1.91, 5.52, 10.03], [0.0, 4.42, 13.29], [-1.91, 3.31, 14.79], [-1.91, 5.52, 16.28], [-0.0, 4.39, 19.49], [-1.91, 3.32, 21.02], [-1.9, 5.52, 22.51], [-1.91, 7.73, 7.03], [-3.82, 6.63, 8.53], [-3.82, 8.83, 10.03], [-1.91, 7.73, 13.29], [-3.82, 6.62, 14.79], [-3.82, 8.83, 16.28], [-1.92, 7.72, 19.48], [-3.81, 6.59, 21.0], [-3.76, 8.85, 22.49], [5.74, 1.1, 7.03], [3.82, 0.0, 8.53], [3.83, 2.21, 10.03], [5.74, 1.1, 13.29], [3.82, 0.0, 14.79], [3.82, 2.21, 16.28], [5.74, 1.14, 19.44], [3.87, 0.04, 20.93], [3.85, 2.22, 22.5], [3.83, 4.42, 7.03], [1.91, 3.31, 8.53], [1.91, 5.52, 10.03], [3.82, 4.42, 13.29], [1.91, 3.31, 14.79], [1.91, 5.52, 16.28], [3.83, 4.42, 19.48], [1.92, 3.32, 21.03], [1.91, 5.53, 22.45], [1.91, 7.73, 7.03], [0.0, 6.63, 8.53], [0.0, 8.83, 10.03], [1.91, 7.73, 13.29], [0.0, 6.62, 14.79], [0.0, 8.83, 16.28], [1.93, 7.75, 19.48], [-0.0, 6.6, 20.96], [-0.02, 8.83, 22.44], [9.56, 1.1, 7.03], [7.65, 0.0, 8.53], [7.65, 2.21, 10.03], [9.56, 1.1, 13.29], [7.65, 0.0, 14.79], [7.65, 2.21, 16.28], [9.57, 1.1, 19.51], [7.61, 0.03, 20.96], [7.63, 2.22, 22.45], [7.65, 4.42, 7.03], [5.74, 3.31, 8.53], [5.74, 5.52, 10.03], [7.65, 4.42, 13.29], [5.74, 3.31, 14.79], [5.74, 5.52, 16.28], [7.65, 4.43, 19.49], [5.73, 3.34, 21.01], [5.72, 5.58, 22.49], [5.74, 7.73, 7.03], [3.82, 6.63, 8.53], [3.83, 8.83, 10.03], [5.74, 7.73, 13.29], [3.82, 6.62, 14.79], [3.82, 8.83, 16.28], [5.73, 7.79, 19.56], [3.81, 6.61, 20.99], [3.77, 8.85, 22.57], [-0.38, 3.54, 43.38], [-2.18, 5.75, 42.8], [-0.68, 8.28, 42.93], [9.39, 0.91, 42.91], [9.15, 3.99, 43.08], [-0.52, 6.47, 43.03], [3.51, 9.09, 43.31], [-0.43, 1.6, 43.04], [-3.34, 8.51, 41.72], [0.5, 0.95, 41.59], [2.43, 3.4, 41.61], [0.56, 5.92, 41.58], [6.11, 8.97, 41.58], [2.41, 1.44, 41.57], [0.67, 4.05, 41.7], [2.4, 6.42, 41.53], [-0.44, 3.5, 40.05], [-2.39, 5.86, 39.94], [-0.5, 8.37, 39.98], [9.15, 0.95, 39.95], [8.99, 3.95, 39.98], [-0.48, 6.4, 39.98], [3.48, 9.0, 40.04], [-0.45, 1.42, 39.96], [-3.33, 8.45, 38.4], [0.46, 0.88, 38.4], [2.37, 3.4, 38.4], [0.53, 5.92, 38.4], [6.11, 8.91, 38.4], [2.37, 1.44, 38.4], [0.62, 4.04, 38.4], [2.41, 6.37, 38.4], [-0.47, 3.48, 36.8], [-2.41, 5.85, 36.8], [-0.5, 8.37, 36.8], [9.13, 0.95, 36.8], [8.98, 3.94, 36.8], [-0.49, 6.4, 36.8], [3.49, 9.01, 36.8], [-0.46, 1.4, 36.8], [-3.33, 8.45, 35.2], [0.46, 0.88, 35.2], [2.37, 3.4, 35.2], [0.53, 5.92, 35.2], [6.11, 8.91, 35.2], [2.37, 1.44, 35.2], [0.62, 4.04, 35.2], [2.41, 6.37, 35.2], [-0.47, 3.48, 33.6], [-2.41, 5.85, 33.6], [-0.5, 8.37, 33.6], [9.13, 0.95, 33.6], [8.98, 3.94, 33.6], [-0.49, 6.4, 33.6], [3.49, 9.01, 33.6], [-0.46, 1.4, 33.6], [-3.33, 8.45, 32.0], [0.46, 0.88, 32.0], [2.37, 3.4, 32.0], [0.53, 5.92, 32.0], [6.11, 8.91, 32.0], [2.37, 1.44, 32.0], [0.62, 4.04, 32.0], [2.41, 6.37, 32.0], [-0.46, 3.52, 30.37], [-2.4, 5.86, 30.42], [-0.5, 8.35, 30.41], [9.13, 0.94, 30.42], [8.98, 3.96, 30.42], [-0.48, 6.39, 30.41], [3.49, 8.99, 30.37], [-0.47, 1.44, 30.44], [-3.31, 8.49, 28.7], [0.47, 0.9, 28.89], [2.39, 3.39, 28.83], [0.57, 5.92, 28.85], [6.12, 8.93, 28.85], [2.4, 1.43, 28.83], [0.64, 4.04, 28.74], [2.43, 6.41, 28.85], [-0.46, 3.56, 27.06], [-2.35, 5.93, 27.23], [-0.42, 8.37, 27.2], [9.19, 0.96, 27.23], [9.0, 4.02, 27.24], [-0.44, 6.42, 27.24], [3.58, 9.03, 27.09], [-0.44, 1.48, 27.29], [-3.23, 8.5, 25.39], [0.72, 0.8, 26.03], [2.22, 3.33, 25.87], [0.81, 5.9, 25.91], [-5.15, 8.96, 25.77], [2.36, 1.53, 25.78], [0.67, 4.15, 25.47], [2.47, 6.57, 25.79], [5.35, 3.54, 43.38], [3.56, 5.75, 42.8], [5.06, 8.28, 42.93], [3.66, 0.91, 42.91], [3.41, 3.99, 43.08], [5.21, 6.47, 43.03], [-2.22, 9.09, 43.31], [5.3, 1.6, 43.04], [2.39, 8.51, 41.72], [6.23, 0.95, 41.59], [8.16, 3.4, 41.61], [6.29, 5.92, 41.58], [0.37, 8.97, 41.58], [8.15, 1.44, 41.57], [6.41, 4.05, 41.7], [-3.33, 6.42, 41.53], [5.29, 3.5, 40.05], [3.34, 5.86, 39.94], [5.24, 8.37, 39.98], [3.41, 0.95, 39.95], [3.25, 3.95, 39.98], [5.26, 6.4, 39.98], [-2.25, 9.0, 40.04], [5.29, 1.42, 39.96], [2.4, 8.45, 38.4], [6.2, 0.88, 38.4], [8.1, 3.4, 38.4], [6.26, 5.92, 38.4], [0.38, 8.91, 38.4], [8.11, 1.44, 38.4], [6.36, 4.04, 38.4], [-3.33, 6.37, 38.4], [5.27, 3.48, 36.8], [3.33, 5.85, 36.8], [5.24, 8.37, 36.8], [3.39, 0.95, 36.8], [3.24, 3.94, 36.8], [5.24, 6.4, 36.8], [-2.24, 9.01, 36.8], [5.28, 1.4, 36.8], [2.4, 8.45, 35.2], [6.2, 0.88, 35.2], [8.1, 3.4, 35.2], [6.26, 5.92, 35.2], [0.38, 8.91, 35.2], [8.11, 1.44, 35.2], [6.36, 4.04, 35.2], [-3.33, 6.37, 35.2], [5.27, 3.48, 33.6], [3.33, 5.85, 33.6], [5.24, 8.37, 33.6], [3.39, 0.95, 33.6], [3.24, 3.94, 33.6], [5.24, 6.4, 33.6], [-2.24, 9.01, 33.6], [5.28, 1.4, 33.6], [2.4, 8.45, 32.0], [6.2, 0.88, 32.0], [8.1, 3.4, 32.0], [6.26, 5.92, 32.0], [0.38, 8.91, 32.0], [8.11, 1.44, 32.0], [6.36, 4.04, 32.0], [-3.33, 6.37, 32.0], [5.28, 3.52, 30.37], [3.34, 5.86, 30.42], [5.24, 8.35, 30.41], [3.4, 0.94, 30.42], [3.24, 3.96, 30.41], [5.25, 6.39, 30.41], [-2.25, 9.0, 30.38], [5.27, 1.44, 30.44], [2.42, 8.49, 28.7], [6.21, 0.9, 28.89], [8.12, 3.4, 28.83], [6.31, 5.92, 28.85], [0.38, 8.93, 28.85], [8.13, 1.43, 28.84], [6.38, 4.04, 28.74], [-3.3, 6.41, 28.85], [5.27, 3.55, 27.07], [3.39, 5.93, 27.24], [5.31, 8.36, 27.21], [3.45, 0.95, 27.21], [3.26, 4.02, 27.24], [5.3, 6.41, 27.24], [-2.16, 9.03, 27.08], [5.3, 1.48, 27.28], [2.56, 8.5, 25.39], [6.48, 0.79, 26.04], [7.96, 3.33, 25.88], [6.54, 5.88, 25.9], [0.63, 8.96, 25.79], [8.12, 1.53, 25.79], [6.41, 4.13, 25.48], [-3.29, 6.57, 25.78]], "largest_force_eV_per_A": 0.014}, "run_times": ["structure search with the learned potential PET-MAD and D3 (273 atoms): 697 s on 16 vCPUs (AMD EPYC).", "r²SCAN+rVV10 potentials and edges of a bulk crystal in our DFT code, 2 runs (3 to 8 atoms): 4 s each on 16 vCPUs (AMD EPYC).", "HSE06 band edges of a bulk crystal in our DFT code, 2 runs (3 to 8 atoms): 5 to 8 s each on 16 vCPUs (AMD EPYC).", "r²SCAN+rVV10 relaxation of a slab in our DFT code, 3 runs (81 to 273 atoms): 49 to 477 s each on 16 vCPUs (AMD EPYC).", "r²SCAN+rVV10 single point of a slab in our DFT code, 3 runs (81 to 273 atoms): 22 to 281 s each on 16 vCPUs (AMD EPYC, Intel Xeon)."]}